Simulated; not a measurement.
{"title": "K dissolved in IrAl", "series": ["Guests in IrAl, on the Al site", "Guests in IrAl, on the Ir site", "K in intermetallic compounds, on a host atom's site"], "method": "Plane-wave PAW DFT in our DFT code, in a neutral periodic cell of the ideal crystal, of fixed size, at 0 K, with no zero-point energy or spin–orbit coupling. The learned potential PET-OMat-S 1.0 proposed starting structures, and gives none of the values. r²SCAN relaxed them with quicker settings: a 2×2×2 k-mesh, a smearing of 0.2 eV, coarser grids, larger cores for a host's late metals, and plane waves that fade out around 390 eV. r²SCAN's energies are single points at those structures, on a 5×5×5 mesh (interpolated from a coarser one) with that cutoff at 570 eV and a search for lower electronic and magnetic states, and are extrapolated from a smearing of 0.1 eV to none. PBEsol, RPBE and optB86b-vdW gave single points on the coarse mesh, with spin only where r²SCAN has moments and with those structures stretched to each one's own lattice, and take r²SCAN's correction for the mesh.", "definitions": "A solution energy is that of putting one guest atom in the crystal, and is positive where that costs energy. The guest comes from body-centred cubic K. A removed host atom joins its own pure element (face-centred cubic Ir; face-centred cubic Al), so energies for different sites aren't for one equilibrium. A relaxation volume is by how much the defect would swell a free crystal, from the cell's pressure. The strain energy is roughly what that swelling would take off the solution energy, and hasn't been taken off.", "known_errors": "These solution energies haven't been checked against measurements. In tests, a final mesh 1.6 times as dense moved 9 solution energies by 0.03 eV on average (0.9% of their size, and 0.06 eV at most). Cells of twice the size moved 15 solution energies by 0.05 eV on average (1.4% of their size, and 0.19 eV at most). VASP in our DFT code's place moved 9 solution energies by 0.01 eV on average (0.3% of their size, and 0.03 eV at most).", "doubts": ["Some of these results are doubtful; see the notes after them."], "host": {"name": "IrAl", "structure": "CsCl type", "space_group": "Pm-3m (221)", "r²SCAN lattice constants, Å": [2.994, 2.994, 2.994], "r²SCAN bulk modulus, GPa": 250, "supercell": "108 sites, at least 12.7 Å from their images", "formation energy, eV per atom": {"r²SCAN": -1.04, "PBEsol": -0.93, "RPBE": -0.92, "optB86b-vdW": -0.93}, "r²SCAN mean Bader charges, e": {"Ir": -2.33, "Al": 2.33}}, "sites": {"on the Ir site": {"solution energy, eV": {"against pure Ir": {"r²SCAN": 6.67, "PBEsol": 6.09, "RPBE": 6.4, "optB86b-vdW": 5.91}}, "agreement": "r²SCAN, PBEsol, RPBE and optB86b-vdW put it from 5.91 to 6.67 eV, a spread of 11% of r²SCAN's value.", "in r²SCAN": {"guest's nearest atoms' distances, Å": {"Al": [2.69, 2.69, 2.69, 2.69, 2.69, 2.69, 2.69, 2.69], "Ir": [3.03, 3.03, 3.03, 3.03, 3.03, 3.03]}, "guest's Bader charge, e": 0.4, "guest's Bader volume, Å³": 12.2, "guest's moment, μB": 0.0, "relaxation volume, Å³": 11.4, "those distances in the perfect crystal, Å": {"Al": [2.59, 2.59, 2.59, 2.59, 2.59, 2.59, 2.59, 2.59], "Ir": [2.99, 2.99, 2.99, 2.99, 2.99, 2.99]}, "guest's distance from the site, Å": 0.0, "largest move of a host atom, Å": 0.1, "strain energy of the fixed cell, eV": 0.07, "atoms around the guest (x y z from it, Å)": "Al 1.55 1.55 1.55; Al -1.55 1.55 -1.55; Al -1.55 1.55 1.55; Al 1.55 1.55 -1.55; Al 1.55 -1.55 -1.55; Al 1.55 -1.55 1.55; Al -1.55 -1.55 -1.55; Al -1.55 -1.55 1.55; Ir 3.03 0.00 0.00; Ir -3.03 0.00 0.00; Ir 0.00 3.03 0.00; Ir 0.00 -3.03 0.00; Ir 0.00 0.00 3.03; Ir 0.00 0.00 -3.03"}}, "on the Al site": {"solution energy, eV": {"against pure Al": {"r²SCAN": 5.85, "PBEsol": 5.48, "RPBE": 5.73, "optB86b-vdW": 5.16}}, "agreement": "r²SCAN, PBEsol, RPBE and optB86b-vdW put it from 5.16 to 5.85 eV, a spread of 12% of r²SCAN's value.", "in r²SCAN": {"guest's nearest atoms' distances, Å": {"Ir": [2.73, 2.73, 2.73, 2.73, 2.73, 2.73, 2.73, 2.73], "Al": [3.0, 3.0, 3.0, 3.0, 3.0, 3.0]}, "guest's Bader charge, e": 0.51, "guest's Bader volume, Å³": 11.0, "guest's moment, μB": 0.0, "relaxation volume, Å³": 10.3, "those distances in the perfect crystal, Å": {"Ir": [2.59, 2.59, 2.59, 2.59, 2.59, 2.59, 2.59, 2.59], "Al": [2.99, 2.99, 2.99, 2.99, 2.99, 2.99]}, "guest's distance from the site, Å": 0.0, "largest move of a host atom, Å": 0.14, "strain energy of the fixed cell, eV": 0.06, "atoms around the guest (x y z from it, Å)": "Ir -1.58 -1.58 1.58; Ir -1.58 1.58 1.58; Ir 1.58 -1.58 -1.58; Ir -1.58 -1.58 -1.58; Ir 1.58 1.58 -1.58; Ir -1.58 1.58 -1.58; Ir 1.58 -1.58 1.58; Ir 1.58 1.58 1.58; Al 0.00 0.00 3.00; Al 0.00 0.00 -3.00; Al -3.00 0.00 0.00; Al 3.00 0.00 0.00; Al 0.00 -3.00 0.00; Al 0.00 3.00 0.00"}}}, "notes_on_the_results": {"doubts": ["In r²SCAN this ideal crystal would gain by forming vacancies at any chemical potentials, so a real one probably differs from it, and nothing is given for an equilibrium.", "In r²SCAN the guest and a vacancy on the Al sites still repel by 0.33 eV when 5.19 Å apart. If that comes from the cell's size, that site's solution, binding and activation energies are off by up to as much."]}, "run_times": ["r²SCAN relaxation of the perfect supercell, in our DFT code (108 atoms): 48 s on 16 vCPUs (AMD EPYC).", "r²SCAN single points at the full cutoff, on the fine mesh with a search for lower electronic states, and on the coarse mesh, in our DFT code, 3 runs (108 atoms): 35 to 36 s each on one H100.", "single points in PBEsol, RPBE, optB86b-vdW, in our DFT code, 3 runs (108 atoms): 10 to 20 s each on one H100.", "relaxations of a reference crystal or molecule in each functional, in our DFT code, 8 runs (1 to 2 atoms): 6 to 20 s each on 8 vCPUs (AMD EPYC, Intel Xeon 6975P-C).", "a search for single sites' forms with the learned potential PET-OMat-S 1.0, which only proposes structures, 2 runs (108 atoms): 29 to 32 s each on 4 vCPUs (Intel Xeon).", "r²SCAN relaxations of one site, in our DFT code, 2 runs (108 atoms): 43 to 61 s each on 8 vCPUs (AMD EPYC 9755, Intel Xeon 6975P-C)."]}